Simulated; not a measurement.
{"reaction": "Ga(CH3)3 + PH3 → Ga(CH3)2(PH2) + CH4", "what": "Protolysis in the gas: the PH2 of PH3 takes the place of CH3 on Ga, and that leaves with its H.", "about": "One reaction of two uncharged molecules in the gas. The first is a precursor for atomic layer or chemical vapour deposition, a fragment of one or the product of its earlier exchanges, and the other a co-reactant, etchant, by-product or radical that it may meet. Such reactions run where doses overlap, and are only analogues of those on a surface. The reaction was listed by rule, so the same pair may react faster in another way, and its molecules may never have been made. Each is taken as a monomer, though some, such as BH3 and many of Al's, dimerise. Formulas show which atoms are joined, and no multiple bonds.", "method": {"program": "PySCF 2.15.1, in Gaussian basis sets with density fitting. Elements beyond Kr have scalar-relativistic core potentials, and lighter ones no relativity.", "search": "The learned potential OrbMol-v2 searched each molecule's shapes, conformers and spins. It sought the path from random guesses with the bonds half made, and by drawing the free molecules together, and followed each saddle down on both sides. Isomers of one complex are taken to interconvert freely.", "structures": "The lowest few forms of each molecule and the lowest path's saddles were relaxed in ωB97X-D3(BJ), in def2-TZVP with def2-SVP on C and H. So were that path's intermediates, and the reactants' complex and the deepest one where the potential binds them by over 34 kJ/mol, in one whole spin. That functional also gave the harmonic vibrations (by finite differences), the dipoles, the Mayer bond orders and the Hirshfeld charges, whose free atoms are spherical, spin-restricted Hartree–Fock ones.", "energies": "Single points on those structures in def2-TZVPD, with no counterpoise correction. ωB97M-V is the main method, and each molecule has the spin that is lowest in it. Open shells are unrestricted, and so is a singlet saddle, pair's complex or molecule with a partly filled d shell, where ωB97X-D3(BJ) finds that lower. Those states were tested for stability only in that functional, from which the others start. The d⁰ molecules of Cr, Ru and Os were tested too, unless a doubt says otherwise, but are taken as open shells only where all four functionals prefer that by 8 kJ/mol or more, since exact exchange favours it. Other singlet molecules are restricted and untested. r²SCAN has no exact exchange, and usually puts barriers too low. Spin–orbit coupling is left out, but for the levels of free O, OH and halogen atoms, which are from separate first-order PBE0 runs in our DFT code.", "CCSD(T)": "On restricted Hartree–Fock orbitals with a frozen core, in def2-TZVPP, plus MP2's change on going to def2-QZVPP. It isn't extrapolated to a complete basis. Transition metals' outer s and p shells, and the d shells of Ga to Br and In to I, are correlated in these valence bases with no counterpoise correction, which overbinds their saddles and complexes (by up to 26 kJ/mol, or 39%, in a few tests in MP2).", "thermal_terms": "Ideal gases at 1 bar, of rigid rotors with unscaled harmonic vibrations, each in one conformer. The entropy of modes under about 100 cm⁻¹ is damped by Grimme's formula. All the methods share these terms.", "rates": "Transition-state theory from the free reactants over each saddle, with Eckart's tunnelling. That is in series with their meeting, as hard spheres 5 Å across, and with the products' parting, by detailed balance with such a meeting (or for a single product, with its falling apart at kT/h). They're forward rates, in the limit of high pressure, with any complex in a steady state. An error of 10 kJ/mol changes one eightfold at 300 °C. The shared entropies' error can be tenfold too, and isn't in the spread."}, "known_errors": ["Against measurements on small molecules, ωB97M-V missed three of our five marks. Its reaction enthalpies are off by 7 kJ/mol on average (8%) in 27 cases with no transition metal, which passed, and by 20 (24%) in 14 with one, which missed. Its 16 rates of abstraction are off threefold on average, which passed. Its 12 other rates are off twentyfold, and their changes between like cases by 106%, which missed. The worst are its only two of transition metals: Ti(NMe2)4 with NH3 is ten million times too slow, for no known reason, and Fe(CO)4 with H2, which changes spin, 20,000 times too fast. Its 20 activation energies are off by 7 kJ/mol (42%), which missed. In that order CCSD(T), which lacks that Ti case, is off by 6%, 16%, elevenfold, eightfold and 21%. Four more cases have no calculated rate. Nearly all the rates are of silanes and germanes, and none is of Mo, W, Ru, Rh or Ir, nor of an exchange between centres, a silylation, an addition to an oxo or a transfer of O.", "In 47 random cases with a rate, most of them small, a separate search from other random starts gave one over ten times higher in 1 (2%), by 300,000 times, and over ten times lower in 2.", "DFT refines only the potential's lowest saddle for a stage, unless that fails. "], "molecules": {"Ga(CH3)3": {"spin": "singlet", "reacting_bonds": ["Ga–C 1.97 Å, order 1.03"], "charges_e": ["Ga +0.52"], "dipole_D": 0.0, "symmetry_number": 6}, "PH3": {"spin": "singlet", "reacting_bonds": ["H–P 1.42 Å, order 0.98"], "dipole_D": 0.72, "symmetry_number": 3}, "Ga(CH3)2(PH2)": {"spin": "singlet", "reacting_bonds": ["Ga–P 2.31 Å, order 1.05"], "charges_e": ["Ga +0.46"], "dipole_D": 1.58, "symmetry_number": 1}, "CH4": {"spin": "singlet", "reacting_bonds": ["H–C 1.10 Å, order 1.00"], "dipole_D": 0.0, "symmetry_number": 12}}, "reaction_enthalpy_at_298_K_kJ_mol": {"ωB97M-V": -57.9, "PW6B95-D3(BJ)": -65.0, "PBE0-D3(BJ)": -66.4, "r²SCAN-D4": -66.6, "CCSD(T)": -59.0, "range": "8.7 kJ/mol, 14% of their mean size", "signs": "agree"}, "of_which_zero_point_kJ_mol": 7.3, "reaction_entropy_at_298_K_J_mol_K": 0.8, "ωB97M-V_reaction_free_energy_at_1_bar_kJ_mol": {"100 °C": -58.4, "200 °C": -58.8, "300 °C": -59.2, "400 °C": -59.5}, "paths": [{"whole_spin": "singlet", "tries": 128, "path": "The lowest found. A lower one may exist.", "stages": [{"saddle_between": "the reactants' complex and the products' complex, by descents on the potential, whose saddle is like this one", "imaginary_mode_cm-1": "1343i", "enthalpy_over_the_free_reactants_at_298_K_kJ_mol": {"ωB97M-V": 113.8, "PW6B95-D3(BJ)": 103.1, "PBE0-D3(BJ)": 86.6, "r²SCAN-D4": 79.4, "CCSD(T)": 107.9, "range": "34.4 kJ/mol, 35% of their mean size", "signs": "agree"}, "of_which_zero_point_kJ_mol": 2.8, "entropy_at_298_K_J_mol_K": -150.3, "parting": ["Ga–C 2.16 Å, order 0.61", "H–P 1.78 Å, order 0.45"], "forming": ["Ga–P 2.53 Å, order 0.48", "H–C 1.53 Å, order 0.30"], "other_bonds_between_the_two": ["Ga–H 1.73 Å, order 0.22"], "charge_on_the_first_reactants_atoms_e": 0.03, "structure_Å": "Ga 0.00 0.00 0.00; C 0.67 -1.84 0.12; H 1.72 -1.89 -0.21; H 0.08 -2.52 -0.52; H 0.61 -2.21 1.15; C -1.78 0.80 0.17; H -2.49 0.34 -0.53; H -2.17 0.68 1.19; H -1.74 1.88 -0.06; C 1.42 1.30 0.98; H 2.50 1.11 0.89; H 1.24 2.39 0.96; H 1.11 0.94 1.97; P 0.84 0.83 -2.24; H 2.25 0.70 -2.30; H 1.20 1.13 -0.53; H 0.81 2.24 -2.27"}], "lowest_complexes_found": [{"what": "the reactants' complex", "enthalpy_over_the_free_reactants_at_298_K_kJ_mol": {"ωB97M-V": -27.6, "PW6B95-D3(BJ)": -27.9, "PBE0-D3(BJ)": -35.4, "r²SCAN-D4": -35.2, "range": "7.8 kJ/mol, 25% of their mean size", "signs": "agree"}, "entropy_at_298_K_J_mol_K": -138.8, "parting": ["Ga–C 1.99 Å, order 1.02", "H–P 1.41 Å, order 0.97"], "forming": ["Ga–P 2.59 Å, order 0.33", "H–C 3.92 Å, order 0.00"], "charge_on_the_first_reactants_atoms_e": -0.24}]}], "rates": {"°C": [100, 200, 300, 400], "log10_rate_constant_cm3_per_molecule_and_s": {"ωB97M-V": [-29.5, -26.2, -23.9, -22.2], "PW6B95-D3(BJ)": [-28.0, -25.0, -22.9, -21.4], "PBE0-D3(BJ)": [-25.7, -23.2, -21.4, -20.1], "r²SCAN-D4": [-24.7, -22.4, -20.7, -19.5], "CCSD(T)": [-28.7, -25.5, -23.3, -21.7], "range": [4.8, 3.8, 3.2, 2.7]}, "ωB97M-V_log10_chance_per_collision": [-20.2, -16.8, -14.6, -13.0], "ωB97M-V_limited_at_300_°C_by": "a saddle", "ωB97M-V_tunnelling_factor_at_the_highest_saddle": [4.2, 2.2, 1.7, 1.5]}, "run_times": ["search over shapes, conformers and spins, with the learned potential OrbMol-v2, 4 runs (4 to 13 atoms): 9 to 29 s each on 4 vCPUs (AMD EPYC, Intel Xeon).", "ωB97X-D3(BJ) relaxations and vibrations, and single points in four functionals, in PySCF, 3 runs (4 to 13 atoms): 15 to 341 s each on 4 vCPUs (AMD EPYC, Intel Xeon).", "ωB97X-D3(BJ) relaxations and vibrations, and single points in four functionals, in PySCF (12 atoms): 221 s on 8 vCPUs (AMD EPYC).", "search for a reaction's path, with the learned potential OrbMol-v2, 2 runs (17 atoms): 248 to 480 s each on 16 vCPUs (AMD EPYC, Intel Xeon).", "ωB97X-D3(BJ) saddle search and vibrations, and single points in four functionals, in PySCF (17 atoms): 351 s on 8 vCPUs (AMD EPYC).", "ωB97X-D3(BJ) relaxation of a complex, its vibrations, and single points in four functionals, in PySCF (17 atoms): 506 s on 8 vCPUs (AMD EPYC).", "CCSD(T) in a triple-zeta basis, and MP2 in that and a quadruple-zeta one, in PySCF (17 atoms): 1,297 s on 16 vCPUs (AMD EPYC).", "CCSD(T) in a triple-zeta basis, and MP2 in that and a quadruple-zeta one, in PySCF, 2 runs (12 to 13 atoms): 567 to 635 s each on 8 vCPUs (Intel Xeon).", "CCSD(T) in a triple-zeta basis, and MP2 in that and a quadruple-zeta one, in PySCF, 2 runs (4 to 5 atoms): 7 s each on 4 vCPUs (AMD EPYC)."]}